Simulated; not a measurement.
{"material": "Pm-3m LaPb₃(100) on I-42m Zr₃GeO₈(001)", "family": "metals on semiconductors and insulators", "design": {"substrate": "Zr3GeO8", "film": "LaPb3", "fit": 1}, "method": "One abrupt interface between two stoichiometric slabs in vacuum, at 0 K, with the film strained to the substrate. Indices are on the axes of each space group's standard setting. Each crystal was relaxed beforehand in r²SCAN+rVV10 in VASP. The learned potential PET-MAD ranked its faces and endings, and with D3 chose the arrangement, and but for magnetic metals and some other magnets set the film's thinning and inner displacements and each slab's far face, which DFT holds as they are. r²SCAN+rVV10 in our DFT code (PAW, 480 eV, dipole correction) relaxed up to 6 Å on each side of the interface, and the same atoms of each slab alone, for up to three pairs of endings. The values are those of the pair with the highest work of separation less the cost of its two cuts, which is the potential's less what the bare slabs gain in DFT. Band edges are those of the unstrained bulk crystals in HSE06, plus any spin–orbit shift from r²SCAN in VASP, lined up by the atoms' potentials in each slab's middle, and followed to the interface along any field there.", "check_against_measurements": {"summary": "The barriers were compared with published measurements on 249 pairs, whatever face was measured and with a pair's two barriers related by its measured gap, and were 0.45 eV off for electrons and 0.53 for holes (root mean square), with the largest misses on wide gaps. Their differences between two substrates under one metal beat predicting none, though for electrons only narrowly without the gaps of over 5 eV, but those between two metals on one substrate didn't: they were 0.44 eV off against 0.38, though 70% of those measured at 0.2 eV or more had the right sign. The works were compared with those of 62 pairs, mostly from liquid drops on ceramics or glass and then raised by 28% (the median by which the solid metals' calculated surface energies exceed their liquids' measured surface tensions), and were 0.76 J/m² too high on average, most of all on nitrides, SiC and diamond, and their differences were worse than predicting none (1.04 against 0.54 J/m²). The dipole is unchecked. Where two metals' barriers were calculated to differ by 0.65 eV or more, the measured difference was typically a third of that, so a ranking of metals is the calculation's, and may not hold in real contacts. The 25 electron barriers that were calculated at 0.6 eV or less, with 1.5 eV or more for holes, were 0.5 eV too low on average. About a fifth of the library was added after this comparison: most of its magnets, ordered alloys and semimetals, every crystal of over 24 atoms, and those with Pr, Nd or a noble gas. Eleven electron barriers with those metals, seven of them Cr's, were then 0.77 eV off, or 0.43 without Cr on BN, which was 2.2 eV too low. Three more were stopped unfinished.", "properties": {"electron barrier": {"bar": "missed, with an error in a change of substrate of 0.63 eV, against a bar of 0.40 and 1.31 for predicting no change", "least_change_taken_as_resolved": "0.65 eV"}, "hole barrier": {"bar": "missed, with an error in a change of substrate of 0.80 eV, against a bar of 0.40 and 1.71 for predicting no change", "least_change_taken_as_resolved": "0.8 eV"}}, "failed": {"a barrier's change between two metals on one substrate": "an error of 0.44 eV, against a bar of 0.40 and 0.38 for predicting no change", "work of separation": "an error in a change of 1.04 J/m², against a bar of 0.45 and 0.54 for predicting no change"}}, "known_limit": "Against measurements of liquid metals on crystals with a gap, this method's works of separation did worse than predicting no change. They are those of ideal, clean faces, and can be many times the measured ones, above all on diamond, SiC and nitrides. Our DFT code often warns that a k-mesh, which is shifted off Γ, lacks the crystal's symmetry. For 107 bulk crystals with that warning, the HSE06 gaps were within 0.1 eV of VASP's. Its effect on the slabs is untested.", "warnings": ["Nothing tests how far the two crystals would react in time, or whether this interface could be grown. Other faces, endings or oxygen contents can give very different values."], "caution": "Some of these results are doubtful; see the notes after them.", "substrate": {"formula": "Zr3GeO8", "space_group": "I-42m", "lattice_lengths_A": [5.009, 5.009, 10.454], "face": "(001)", "cells_in_the_ending": 1, "outer_planes_before_relaxing": "O₂, ZrGe at 0.9 Å, O₂ at 1.9 Å, O₂ at 2.6 Å", "on_the_relaxed_bare_face": "each element's outermost atom lies at a depth of 0.0 Å for O, 0.7 Å for Ge and 0.9 Å for Zr", "hse06_gap_eV": 5.72, "r2scan_rvv10_gap_without_spin_orbit_coupling_eV": 4.58, "spin_orbit_coupling_included": true, "bare_ionisation_energy_eV": 8.66, "bare_electron_affinity_eV": 2.94}, "film": {"formula": "LaPb3", "space_group": "Pm-3m", "lattice_lengths_A": [4.921, 4.921, 4.921], "face": "(100)", "cells_in_the_ending": 1, "outer_planes_before_relaxing": "LaPb, Pb₂ at 2.5 Å", "on_the_relaxed_bare_face": "each element's outermost atom lies at a depth of 0.0 Å for Pb and 0.3 Å for La", "note": "The lattice lengths are the unstrained crystal's, and the bare levels the strained film's.", "bare_work_function_eV": 3.31}, "fit": "1 cell of LaPb₃(100) on 1 of Zr₃GeO₈(001), with [001] along [100], in 25.1 Å² and 60 atoms; the film is strained by +1.8% and +1.8% in the plane and −2.3% along its normal", "values": {"electron_barrier_eV": 2.2, "hole_barrier_eV": 3.51, "work_of_separation_J_per_m2": 2.06, "shortest_distance_across_A": 2.28, "interface_dipole_eV": -1.83}, "standard_errors": {}, "definitions": {"electron_barrier_eV": "The substrate's conduction edge less the Fermi level.", "hole_barrier_eV": "The Fermi level less the substrate's valence edge.", "work_of_separation_J_per_m2": "The energy to part the interface into two relaxed slabs, with the film still strained.", "shortest_distance_across_A": "The shortest distance between an atom of the substrate and one of the film.", "interface_dipole_eV": "How far joining raises the film's levels against the substrate's, from where a common vacuum level puts them."}, "search": ["the learned potential PET-MAD, with D3's dispersion, relaxed 32 placings of 4 pairs of endings, and has a work of separation of 1.97 J/m² for this one", "Zr₃GeO₈ ends, before relaxing and in one cell of its face, in O₂, ZrGe at 0.9 Å, O₂ at 1.9 Å, O₂ at 2.6 Å", "LaPb₃ ends, before relaxing and in one cell of its face, in LaPb, Pb₂ at 2.5 Å"], "other_endings": ["in the same DFT with Zr₃GeO₈ ending in O₂, Zr₂ at 1.0 Å, O₂ at 1.9 Å, O₂ at 2.6 Å, which ranks 0.64 J/m² behind: electron barrier 0.82 eV, hole barrier 4.90 eV, dipole −0.61 eV and work of separation 1.42 J/m², with a bare ionisation energy of 8.82 eV for Zr₃GeO₈ and La–O nearest across (its joined cell's furthest atom, of O, moved 0.08 Å)", "in the same DFT with LaPb₃ ending in Pb₂, LaPb at 2.5 Å, which ranks 1.56 J/m² behind: electron barrier 1.70 eV, hole barrier 4.02 eV, dipole −0.51 eV and work of separation 0.50 J/m², with a bare work function of 4.13 eV for LaPb₃ and Pb–O nearest across (its joined cell's furthest atom, of Pb, moved 0.20 Å)"], "bonding": "shortest distance across 2.28 Å (La–O, the film's atom first); contacts within 1.17 times their covalent radii and 0.7 Å of both atoms' shortest: La–O 8.0 per nm² at 2.28–2.31 Å", "structure": {"cell_A": [[5.009, 0.0, 0.0], [0.0, 5.009, 0.0], [0.0, 0.0, 48.0]], "symbols": "O O Zr Zr O O O O Zr Ge O O O O Zr Zr O O O O Zr Ge O O O O Zr Zr O O O O Zr Ge O O O O Zr Zr O O O O Zr Ge O O Pb Pb La Pb Pb Pb La Pb Pb Pb La Pb", "substrate_atoms": 48, "positions_from_the_learned_potential_A": [[1.16, 1.18, 6.64], [3.84, 3.85, 6.64], [5.0, 2.51, 7.6], [2.5, 0.01, 7.6], [3.5, 1.51, 8.49], [1.5, 3.51, 8.49], [1.07, 1.08, 9.32], [3.94, 3.93, 9.32], [2.5, 2.51, 10.21], [5.01, 0.0, 10.23], [1.08, 3.93, 11.14], [3.93, 1.08, 11.14], [3.49, 3.49, 11.89], [1.52, 1.52, 11.89], [2.5, 0.0, 12.84], [0.0, 2.5, 12.84], [0.99, 4.02, 13.79], [4.02, 0.99, 13.79], [3.57, 3.57, 14.51], [1.44, 1.44, 14.51], [0.0, 0.0, 15.45], [2.5, 2.5, 15.45], [3.57, 1.44, 16.39], [1.44, 3.57, 16.39], [0.99, 0.99, 17.11], [4.02, 4.02, 17.11], [0.0, 2.5, 18.06], [2.5, 0.0, 18.06], [3.49, 1.52, 19.02], [1.52, 3.49, 19.02], [1.07, 1.07, 19.74], [3.94, 3.94, 19.74], [2.5, 2.5, 20.68], [0.0, 0.0, 20.68], [1.0, 3.91, 21.67], [3.99, 1.14, 21.56], [3.4, 3.51, 22.43], [1.52, 1.47, 22.34], [2.29, 4.92, 23.42], [4.96, 2.4, 23.18], [0.67, 3.94, 24.32], [3.78, 1.1, 24.16], [3.09, 3.88, 25.29], [1.26, 1.37, 25.0], [4.69, 0.1, 25.76], [2.12, 2.58, 26.21], [3.68, 1.71, 26.74], [0.32, 4.9, 27.67], [2.55, 2.05, 41.36], [0.06, 4.56, 41.35], [0.05, 2.05, 38.67], [2.56, 4.56, 39.13], [2.56, 2.06, 36.37], [0.05, 4.56, 36.37], [0.05, 2.06, 33.97], [2.56, 4.56, 33.97], [2.56, 2.04, 31.44], [0.09, 4.56, 31.49], [4.98, 2.02, 28.57], [2.5, 4.54, 29.35]], "relaxed_positions_A": [[1.16, 1.18, 6.64], [3.84, 3.85, 6.64], [5.0, 2.51, 7.6], [2.5, 0.01, 7.6], [3.5, 1.51, 8.49], [1.5, 3.51, 8.49], [1.07, 1.08, 9.32], [3.94, 3.93, 9.32], [2.5, 2.51, 10.21], [5.01, 0.0, 10.23], [1.08, 3.93, 11.14], [3.93, 1.08, 11.14], [3.49, 3.49, 11.89], [1.52, 1.52, 11.89], [2.5, 0.0, 12.84], [0.0, 2.5, 12.84], [0.99, 4.02, 13.79], [4.02, 0.99, 13.79], [3.57, 3.57, 14.51], [1.44, 1.44, 14.51], [0.0, 0.0, 15.45], [2.5, 2.5, 15.45], [3.57, 1.44, 16.39], [1.44, 3.57, 16.39], [0.99, 0.99, 17.11], [4.02, 4.02, 17.11], [0.0, 2.5, 18.06], [2.5, 0.0, 18.06], [3.49, 1.52, 19.02], [1.52, 3.49, 19.02], [1.07, 1.07, 19.74], [3.94, 3.94, 19.74], [2.5, 2.5, 20.68], [0.0, 0.0, 20.68], [1.0, 3.91, 21.64], [3.98, 1.14, 21.55], [3.4, 3.51, 22.42], [1.51, 1.46, 22.32], [2.3, 4.93, 23.42], [4.96, 2.41, 23.19], [0.68, 3.96, 24.29], [3.79, 1.1, 24.15], [3.1, 3.86, 25.28], [1.28, 1.37, 24.99], [4.7, 0.11, 25.77], [2.13, 2.57, 26.22], [3.69, 1.72, 26.74], [0.31, 4.93, 27.66], [2.6, 1.94, 41.39], [0.11, 4.46, 41.38], [0.09, 1.95, 38.7], [2.6, 4.45, 39.16], [2.6, 1.95, 36.4], [0.1, 4.46, 36.4], [0.1, 1.95, 34.0], [2.6, 4.46, 34.0], [2.59, 1.98, 31.47], [0.08, 4.47, 31.5], [5.01, 2.02, 28.58], [2.53, 4.48, 29.42]], "largest_force_eV_per_A": 0.025}, "notes_on_the_results": {"warnings": ["The joined cell has rearranged, moving an atom of O in Zr₃GeO₈ by 1.9 Å, and another search could end elsewhere.", "The crystals have begun to react or mix, and the values include that. These atoms have lost at least half of their shortest bonds to their own crystal, and are bonded to the other: 1 O of Zr₃GeO₈ (from Ge to La)."]}, "run_times": ["structure search with the learned potential PET-MAD and D3 (60 atoms): 182 s on 16 vCPUs (AMD EPYC).", "r²SCAN+rVV10 potentials and edges of a bulk crystal in our DFT code (12 atoms): 9 s on 16 vCPUs (Intel Xeon).", "HSE06 band edges of a bulk crystal in our DFT code (12 atoms): 13 s on 16 vCPUs (AMD EPYC).", "r²SCAN+rVV10 relaxation of a slab in our DFT code, 7 runs (12 to 60 atoms): 25 to 243 s each on 16 vCPUs (AMD EPYC, Intel Xeon).", "r²SCAN+rVV10 single point of a slab in our DFT code, 7 runs (12 to 60 atoms): 8 to 94 s each on 16 vCPUs (AMD EPYC)."]}